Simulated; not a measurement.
{"series": "On oxides, ZrCl₄ converts the oxide: a metal atom leaves with Cl ligands, and the rest of the reagent stays", "what_changes": "the surface", "about": "These values are gathered from the members' own records, and the series may have further members that aren't given here. A pair of members is compared in the methods that have both. The methods disagree on it if two put it in opposite orders, each by more than any stated margin, and it's otherwise too close to tell if one is within that margin. Signs are counted likewise. A percentage is null where the mean size is within the margin. Agreement between methods doesn't show that they're right.", "quantities": [{"quantity": "the energy of the conversion, in eV", "methods_and_checks": ["A model of a step in thermal atomic layer etching. Materials and reagents are varied systematically, so this pair needn't be a known or workable etch. Each value is the energy of its equation's right side less the left, so a large positive one is a very unfavourable step. What isn't in square brackets is a gas. Each gas is the one written molecule, though some would condense or form dimers, as those of Al and Ga do strongly. A conversion counts from the free reagent and the bare surface, so it includes the binding of all that stays. The merely adsorbed reagent may lie far lower, so a negative value doesn't show that the oxide is etched. Plane-wave PAW DFT, with no zero-point terms. Learned potentials proposed the structures, r²SCAN+rVV10 converged them, and any other method is a single point on those. RPBE has no dispersion term, so can put a state that dispersion binds, as it does a large adsorbed molecule, far too high. This sort of step hasn't been checked against measurements on surfaces. With two or more ligands on the atom, one search alone can miss a far lower form. "], "members": [{"member": "amorphous SiO₂ with 1.4 free OH per nm²", "note": "[surface] + ZrCl₄ → [converted surface] + SiCl₄. The reacting Si is in a strained three-membered ring, so it's probably more reactive than most of a silica surface. The whole face can rebuild to a lower form. Its own record lists a doubt.", "r²SCAN+rVV10": 0.93, "HSE06-D3(BJ)": 0.75, "rev-vdW-DF2": 0.79, "RPBE": 0.87, "ωB97M-V": 0.8}, {"member": "bare CaO(100)", "note": "[surface] + ZrCl₄ → [converted surface, 2 Cl] + CaCl₂.", "r²SCAN+rVV10": -2.26, "HSE06-D3(BJ)": -2.55, "rev-vdW-DF2": -1.93, "RPBE": -1.85, "ωB97M-V": -2.6}, {"member": "bare CoO(100)", "note": "[surface] + ZrCl₄ → [converted surface, 2 Cl] + CoCl₂. HSE06-D3(BJ) and rev-vdW-DF2 are less sure here.", "r²SCAN+rVV10": -1.78, "HSE06-D3(BJ)": -1.97, "rev-vdW-DF2": -1.8, "RPBE": -1.0}, {"member": "bare Cr₂O₃(01-12)", "note": "[surface] + ZrCl₄ → [converted surface, 1 Cl] + CrCl₃.", "r²SCAN+rVV10": -0.14, "HSE06-D3(BJ)": -0.55, "rev-vdW-DF2": -0.19, "RPBE": 0.0, "ωB97M-V": -0.44}, {"member": "bare CuO(111)", "note": "[surface] + ZrCl₄ → [converted surface, 2 Cl] + CuCl₂. RPBE and rev-vdW-DF2 are less sure here. Its own record lists a doubt.", "r²SCAN+rVV10": -1.45, "HSE06-D3(BJ)": -1.92, "rev-vdW-DF2": -0.85, "RPBE": -0.25}, {"member": "bare Cu₂O(111)", "note": "[surface] + ZrCl₄ → [converted surface, 3 Cl] + CuCl. In the converted surface, 1 of the surface's own O has changed site. That state's energy includes this, on which the methods can differ much. By a learned potential, the surface with 1 Zr in place of its Cu atom, and 3 Cl adsorbed is metastable by about 0.7 eV. Its own record lists a doubt.", "r²SCAN+rVV10": -1.41, "HSE06-D3(BJ)": -2.16, "rev-vdW-DF2": -1.18, "RPBE": -0.27}, {"member": "bare MgO(100)", "note": "[surface] + ZrCl₄ → [converted surface, 2 Cl] + MgCl₂.", "r²SCAN+rVV10": -1.1, "HSE06-D3(BJ)": -1.39, "rev-vdW-DF2": -0.92, "RPBE": -0.3, "ωB97M-V": -1.36}, {"member": "bare NiO(100)", "note": "[surface] + ZrCl₄ → [converted surface, 2 Cl] + NiCl₂. HSE06-D3(BJ) is less sure here.", "r²SCAN+rVV10": -1.47, "HSE06-D3(BJ)": -1.76, "rev-vdW-DF2": -1.62, "RPBE": -0.84, "ωB97M-V": -1.69}, {"member": "bare amorphous Al₂O₃", "note": "[surface] + ZrCl₄ → [converted surface, 1 Cl] + AlCl₃. Its own record lists a doubt.", "r²SCAN+rVV10": -0.05, "HSE06-D3(BJ)": -0.23, "rev-vdW-DF2": -0.05, "RPBE": -0.1, "ωB97M-V": -0.16}, {"member": "bare amorphous HfO₂", "note": "[surface] + ZrCl₄ → [converted surface] + HfCl₄. Its own record lists a doubt.", "r²SCAN+rVV10": 0.01, "HSE06-D3(BJ)": -0.06, "rev-vdW-DF2": -0.02, "RPBE": -0.01, "ωB97M-V": -0.04}, {"member": "bare anatase TiO₂(101)", "note": "[surface] + ZrCl₄ → [converted surface] + TiCl₄.", "r²SCAN+rVV10": 0.19, "HSE06-D3(BJ)": 0.16, "rev-vdW-DF2": 0.16, "RPBE": 0.35, "ωB97M-V": 0.17}, {"member": "bare bixbyite In₂O₃(111)", "note": "[surface] + ZrCl₄ → [converted surface, 1 Cl] + InCl₃.", "r²SCAN+rVV10": -2.03, "HSE06-D3(BJ)": -2.31, "rev-vdW-DF2": -1.92, "RPBE": -1.64, "ωB97M-V": -2.39}, {"member": "bare bixbyite Y₂O₃(111)", "note": "[surface] + ZrCl₄ → [converted surface, 1 Cl] + YCl₃.", "r²SCAN+rVV10": -1.93, "HSE06-D3(BJ)": -2.02, "rev-vdW-DF2": -1.68, "RPBE": -1.56, "ωB97M-V": -2.2}, {"member": "bare monoclinic HfO₂(-111)", "note": "[surface] + ZrCl₄ → [converted surface] + HfCl₄.", "r²SCAN+rVV10": 0.02, "HSE06-D3(BJ)": -0.05, "rev-vdW-DF2": -0.01, "RPBE": 0.01, "ωB97M-V": -0.03}, {"member": "bare rutile SnO₂(110)", "note": "[surface] + ZrCl₄ → [converted surface] + SnCl₄. Its own record lists a doubt.", "r²SCAN+rVV10": -0.88, "HSE06-D3(BJ)": -1.08, "rev-vdW-DF2": -0.97, "RPBE": -0.82, "ωB97M-V": -1.17}, {"member": "bare rutile TiO₂(110)", "note": "[surface] + ZrCl₄ → [converted surface] + TiCl₄. Its own record lists a doubt.", "r²SCAN+rVV10": 0.1, "HSE06-D3(BJ)": 0.04, "rev-vdW-DF2": 0.1, "RPBE": 0.37, "ωB97M-V": 0.08}, {"member": "bare wurtzite ZnO(10-10)", "note": "[surface] + ZrCl₄ → [converted surface, 2 Cl] + ZnCl₂.", "r²SCAN+rVV10": -2.75, "HSE06-D3(BJ)": -3.01, "rev-vdW-DF2": -2.6, "RPBE": -2.15, "ωB97M-V": -3.14}, {"member": "bare α-Al₂O₃(0001)", "note": "[surface] + ZrCl₄ → [converted surface, 1 Cl] + AlCl₃.", "r²SCAN+rVV10": -0.35, "HSE06-D3(BJ)": -0.54, "rev-vdW-DF2": -0.36, "RPBE": -0.32, "ωB97M-V": -0.47}, {"member": "bare β-Ga₂O₃(010)", "note": "[surface] + ZrCl₄ → [converted surface, 1 Cl] + GaCl₃. In the converted surface, 2 of the surface's own O have changed site. That state's energy includes this, on which the methods can differ much. The whole face can rebuild to a lower form.", "r²SCAN+rVV10": -2.17, "HSE06-D3(BJ)": -2.53, "rev-vdW-DF2": -2.21, "RPBE": -2.38, "ωB97M-V": -2.4}], "agreement": {"margin": 0.03, "all methods but RPBE": {"on_each_member's_sign": {"agree": 17, "disagree": 0, "too_close_to_tell": 2}, "on_each_pair's_order": {"agree": 156, "disagree": 10, "too_close_to_tell": 5}}, "all methods": {"on_each_member's_sign": {"agree": 16, "disagree": 0, "too_close_to_tell": 3}, "on_each_pair's_order": {"agree": 145, "disagree": 15, "too_close_to_tell": 11}}, "HSE06-D3(BJ) against r²SCAN+rVV10": {"on_each_member's_sign": {"agree": 17, "disagree": 0, "too_close_to_tell": 2}, "on_each_pair's_order": {"agree": 163, "disagree": 4, "too_close_to_tell": 4}, "mean_difference": -0.245, "mean_absolute_difference_as_percent_of_the_mean_size": 22.2, "mean_absolute_difference_in_changes_between_members_as_percent_of_their_mean_size": 15.3}, "rev-vdW-DF2 against r²SCAN+rVV10": {"on_each_member's_sign": {"agree": 17, "disagree": 0, "too_close_to_tell": 2}, "on_each_pair's_order": {"agree": 161, "disagree": 6, "too_close_to_tell": 4}, "mean_difference": 0.0663, "mean_absolute_difference_as_percent_of_the_mean_size": 11.6, "mean_absolute_difference_in_changes_between_members_as_percent_of_their_mean_size": 16.2}, "ωB97M-V against r²SCAN+rVV10": {"on_each_member's_sign": {"agree": 14, "disagree": 0, "too_close_to_tell": 2}, "on_each_pair's_order": {"agree": 117, "disagree": 0, "too_close_to_tell": 3}, "mean_difference": -0.198, "mean_absolute_difference_as_percent_of_the_mean_size": 19.3, "mean_absolute_difference_in_changes_between_members_as_percent_of_their_mean_size": 11.5}, "RPBE against r²SCAN+rVV10": {"on_each_member's_sign": {"agree": 16, "disagree": 0, "too_close_to_tell": 3}, "on_each_pair's_order": {"agree": 153, "disagree": 9, "too_close_to_tell": 9}, "mean_difference": 0.349, "mean_absolute_difference_as_percent_of_the_mean_size": 34.9, "mean_absolute_difference_in_changes_between_members_as_percent_of_their_mean_size": 38.6}}}]}